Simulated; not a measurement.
{"material": "Fddd TiGe₂(111) on Pbam PbZrO₃(100)", "family": "metals on semiconductors and insulators", "design": {"substrate": "PbZrO3", "film": "TiGe2", "fit": 1}, "method": "One abrupt interface between two stoichiometric slabs in vacuum, at 0 K, with the film strained to the substrate. Indices are on the axes of each space group's standard setting. Each crystal was relaxed beforehand in r²SCAN+rVV10 in VASP. The learned potential PET-MAD ranked its faces and endings, and with D3 chose the arrangement, and but for magnetic metals and some other magnets set the film's thinning and inner displacements and each slab's far face, which DFT holds as they are. r²SCAN+rVV10 in our DFT code (PAW, 480 eV, dipole correction) relaxed up to 6 Å on each side of the interface, and the same atoms of each slab alone, for up to three pairs of endings. The values are those of the pair with the highest work of separation less the cost of its two cuts, which is the potential's less what the bare slabs gain in DFT. Band edges are those of the unstrained bulk crystals in HSE06, plus any spin–orbit shift from r²SCAN in VASP, lined up by the atoms' potentials in each slab's middle, and followed to the interface along any field there.", "check_against_measurements": {"summary": "The barriers were compared with published measurements on 249 pairs, whatever face was measured and with a pair's two barriers related by its measured gap, and were 0.45 eV off for electrons and 0.53 for holes (root mean square), with the largest misses on wide gaps. Their differences between two substrates under one metal beat predicting none, though for electrons only narrowly without the gaps of over 5 eV, but those between two metals on one substrate didn't: they were 0.44 eV off against 0.38, though 70% of those measured at 0.2 eV or more had the right sign. The works were compared with those of 62 pairs, mostly from liquid drops on ceramics or glass and then raised by 28% (the median by which the solid metals' calculated surface energies exceed their liquids' measured surface tensions), and were 0.76 J/m² too high on average, most of all on nitrides, SiC and diamond, and their differences were worse than predicting none (1.04 against 0.54 J/m²). The dipole is unchecked. Where two metals' barriers were calculated to differ by 0.65 eV or more, the measured difference was typically a third of that, so a ranking of metals is the calculation's, and may not hold in real contacts. The 25 electron barriers that were calculated at 0.6 eV or less, with 1.5 eV or more for holes, were 0.5 eV too low on average. About a fifth of the library was added after this comparison: most of its magnets, ordered alloys and semimetals, every crystal of over 24 atoms, and those with Pr, Nd or a noble gas. Eleven electron barriers with those metals, seven of them Cr's, were then 0.77 eV off, or 0.43 without Cr on BN, which was 2.2 eV too low. Three more were stopped unfinished.", "properties": {"electron barrier": {"bar": "missed, with an error in a change of substrate of 0.63 eV, against a bar of 0.40 and 1.31 for predicting no change", "least_change_taken_as_resolved": "0.65 eV"}, "hole barrier": {"bar": "missed, with an error in a change of substrate of 0.80 eV, against a bar of 0.40 and 1.71 for predicting no change", "least_change_taken_as_resolved": "0.8 eV"}}, "failed": {"a barrier's change between two metals on one substrate": "an error of 0.44 eV, against a bar of 0.40 and 0.38 for predicting no change", "work of separation": "an error in a change of 1.04 J/m², against a bar of 0.45 and 0.54 for predicting no change"}}, "known_limit": "Against measurements of liquid metals on crystals with a gap, this method's works of separation did worse than predicting no change. They are those of ideal, clean faces, and can be many times the measured ones, above all on diamond, SiC and nitrides.", "warnings": ["Only those faces of PbZrO₃ that have small cells were tried, so it may have one of lower energy.", "Nothing tests how far the two crystals would react in time, or whether this interface could be grown. Other faces, endings or oxygen contents can give very different values."], "caution": "Some of these results are doubtful; see the notes after them.", "substrate": {"formula": "PbZrO3", "space_group": "Pbam", "lattice_lengths_A": [5.88, 11.804, 8.193], "face": "(100)", "cells_in_the_ending": 1, "outer_planes_before_relaxing": "O₂, Pb₂Zr₂ at 0.4 Å, O₆ at 1.7 Å, O₂ at 1.9 Å (the cut goes through a plane of Pb₃Zr₄O₃, and leaves it partly filled, with Pb₂Zr₂O)", "on_the_relaxed_bare_face": "each element's outermost atom lies at a depth of 0.0 Å for O, 0.6 Å for Zr and 0.9 Å for Pb", "hse06_gap_eV": 3.53, "r2scan_rvv10_gap_without_spin_orbit_coupling_eV": 3.12, "spin_orbit_coupling_included": true, "bare_ionisation_energy_eV": 5.58, "bare_electron_affinity_eV": 2.05}, "film": {"formula": "TiGe2", "space_group": "Fddd", "lattice_lengths_A": [5.016, 8.589, 8.74], "face": "(111)", "cells_in_the_ending": 1, "outer_planes_before_relaxing": "Ge, Ge at 1.0 Å, Ti at 1.3 Å, Ti at 2.3 Å", "on_the_relaxed_bare_face": "each element's outermost atom lies at a depth of 0.0 Å for Ge and 1.1 Å for Ti", "note": "The lattice lengths are the unstrained crystal's, and the bare levels the strained film's.", "bare_work_function_eV": 4.46}, "fit": "4 cells of TiGe₂(111) on 1 of PbZrO₃(100), with [2-1-1] along [001], in 96.7 Å² and 212 atoms; the film is strained by +3.5% and −3.7% in the plane and +0.7% along its normal", "values": {"electron_barrier_eV": 2.01, "hole_barrier_eV": 1.52, "work_of_separation_J_per_m2": 0.66, "shortest_distance_across_A": 1.83, "interface_dipole_eV": 0.4}, "standard_errors": {"work_of_separation_J_per_m2": 0.01, "electron_barrier_eV": 0.03, "hole_barrier_eV": 0.03, "interface_dipole_eV": 0.02, "shortest_distance_across_A": 0.01}, "definitions": {"electron_barrier_eV": "The substrate's conduction edge less the Fermi level.", "hole_barrier_eV": "The Fermi level less the substrate's valence edge.", "work_of_separation_J_per_m2": "The energy to part the interface into two relaxed slabs, with the film still strained.", "shortest_distance_across_A": "The shortest distance between an atom of the substrate and one of the film.", "interface_dipole_eV": "How far joining raises the film's levels against the substrate's, from where a common vacuum level puts them.", "standard_errors": "Rough allowances for tied endings, a field in a slab, charge in r²SCAN's bands or a semimetal's gap on the k-mesh. They aren't statistical, and leave out the method's own error."}, "search": ["the learned potential PET-MAD, with D3's dispersion, relaxed 32 placings of 2 pairs of endings, and has a work of separation of 0.72 J/m² for this one", "PbZrO₃ ends, before relaxing and in one cell of its face, in O₂, Pb₂Zr₂ at 0.4 Å, O₆ at 1.7 Å, O₂ at 1.9 Å (the cut goes through a plane of Pb₃Zr₄O₃, and leaves it partly filled, with Pb₂Zr₂O)", "TiGe₂ ends, before relaxing and in one cell of its face, in Ge, Ge at 1.0 Å, Ti at 1.3 Å, Ti at 2.3 Å"], "other_endings": ["in the same DFT with PbZrO₃ ending in PbO₂, PbZr₂ at 0.4 Å, O₆ at 1.7 Å, O₂ at 1.9 Å (the cut goes through a plane of Pb₂Zr₄O₂, and leaves it partly filled, with PbZr₂O₂), which ranks 0.01 J/m² behind: electron barrier 2.06 eV, hole barrier 1.47 eV, dipole +0.43 eV and work of separation 0.64 J/m², with a bare ionisation energy of 5.50 eV for PbZrO₃ and Ti–O nearest across (its joined cell's furthest atom, of Ge, moved 1.48 Å; less sure, for a rearranged joined cell)", "another pair of endings ties with the first, in this ranking or in the potential's alone, so its values could have come first"], "bonding": "shortest distance across 1.83 Å (Ti–O, the film's atom first); contacts within 1.17 times their covalent radii and 0.7 Å of both atoms' shortest: Ti–O 1.0 per nm² at 1.83 Å, Ge–Zr 4.1 per nm² at 2.99–3.23 Å, Ti–Pb 1.0 per nm² at 3.42 Å", "structure": {"cell_A": [[8.193, 0.0, 0.0], [0.0, 11.804, 0.0], [0.0, 0.0, 48.0]], "symbols": "O O Zr Zr Pb Pb O O O O O O O O O Pb Pb O Zr Zr Zr Zr O Pb Pb O O O O O O O O O O Pb Pb O Zr Zr Zr Zr O Pb Pb O O O O O O O O O O Pb Pb O Zr Zr Zr Zr O Pb Pb O O O O O O O O O O Pb Pb O Zr Zr Zr Zr O Pb Pb O O O O O O O O O O Pb Pb O Zr Zr Zr Zr O Pb Pb O O O O O O O O O O Pb Pb O Zr Zr Zr Zr O Pb Pb O O O O O O O O O Pb Pb Zr Zr O O Ge Ge Ti Ti Ge Ge Ge Ge Ti Ti Ge Ge Ge Ge Ti Ti Ge Ge Ge Ge Ti Ti Ge Ge Ge Ge Ti Ti Ge Ge Ge Ge Ti Ti Ge Ge Ge Ge Ti Ti Ge Ge Ge Ge Ti Ti Ge Ge Ge Ge Ti Ti Ge Ge Ge Ge Ti Ti Ge Ge Ge Ge Ti Ti Ge Ge Ge Ge Ti Ti Ge Ge", "substrate_atoms": 140, "positions_from_the_learned_potential_A": [[0.01, 1.43, 7.07], [4.1, 1.38, 7.13], [2.07, 1.3, 7.69], [6.13, 1.26, 7.67], [8.16, 4.05, 7.83], [4.18, 4.57, 7.89], [1.9, 2.95, 8.7], [6.3, 2.93, 8.65], [5.84, 5.67, 8.85], [2.52, 5.72, 8.87], [6.1, 11.78, 9.05], [2.06, 11.71, 8.96], [6.6, 8.8, 9.15], [1.73, 8.58, 9.38], [0.02, 4.57, 10.05], [3.66, 7.38, 10.02], [8.13, 7.49, 8.53], [4.12, 3.99, 10.27], [6.16, 10.19, 10.43], [1.99, 10.26, 10.45], [6.13, 4.52, 10.52], [2.07, 4.44, 10.49], [4.07, 9.98, 10.61], [8.17, 1.46, 10.77], [4.15, 1.39, 10.81], [8.19, 10.74, 10.88], [6.38, 2.8, 11.71], [1.81, 2.85, 11.77], [2.43, 0.03, 11.92], [5.75, 0.02, 11.94], [2.3, 5.98, 11.81], [5.98, 5.85, 11.98], [1.86, 9.05, 12.22], [6.35, 9.03, 12.18], [0.0, 1.11, 13.11], [4.1, 10.35, 13.12], [0.0, 10.28, 13.16], [4.1, 1.86, 13.25], [2.05, 7.37, 13.35], [6.14, 7.37, 13.35], [2.05, 1.47, 13.45], [6.14, 1.47, 13.45], [4.1, 7.76, 13.55], [0.0, 4.38, 13.64], [4.1, 4.45, 13.68], [0.0, 7.01, 13.7], [1.79, 3.09, 14.69], [6.41, 3.09, 14.69], [5.75, 5.9, 14.87], [2.44, 5.9, 14.87], [5.96, 0.0, 14.87], [2.23, 0.0, 14.87], [6.41, 8.72, 15.05], [1.79, 8.72, 15.05], [0.0, 4.79, 16.05], [4.1, 7.35, 16.06], [0.0, 7.42, 16.1], [4.1, 4.04, 16.19], [6.14, 10.34, 16.29], [2.05, 10.34, 16.29], [6.14, 4.43, 16.39], [2.05, 4.43, 16.39], [4.1, 9.95, 16.49], [0.0, 1.52, 16.58], [4.1, 1.45, 16.62], [0.0, 10.69, 16.64], [6.41, 2.82, 17.63], [1.79, 2.82, 17.63], [2.44, 0.0, 17.81], [5.75, 0.0, 17.81], [2.23, 5.9, 17.81], [5.96, 5.9, 17.81], [1.79, 8.99, 17.99], [6.41, 8.99, 17.99], [0.0, 1.11, 18.99], [4.1, 10.35, 19.0], [0.0, 10.28, 19.04], [4.1, 1.86, 19.13], [2.05, 7.37, 19.23], [6.14, 7.37, 19.23], [2.05, 1.47, 19.33], [6.14, 1.47, 19.33], [4.1, 7.76, 19.43], [0.0, 4.38, 19.52], [4.1, 4.45, 19.56], [0.0, 7.01, 19.58], [1.79, 3.09, 20.57], [6.41, 3.09, 20.57], [5.75, 5.9, 20.75], [2.44, 5.9, 20.75], [5.96, 0.0, 20.75], [2.23, 0.0, 20.75], [6.41, 8.72, 20.93], [1.79, 8.72, 20.93], [0.0, 4.79, 21.93], [4.1, 7.35, 21.94], [0.0, 7.42, 21.98], [4.1, 4.04, 22.07], [6.14, 10.34, 22.17], [2.05, 10.34, 22.17], [6.14, 4.43, 22.27], [2.05, 4.43, 22.27], [4.1, 9.95, 22.37], [8.17, 1.56, 22.5], [4.04, 1.45, 22.51], [0.0, 10.58, 22.51], [6.47, 2.85, 23.52], [1.76, 2.79, 23.46], [2.46, 0.01, 23.68], [5.71, 0.03, 23.65], [2.11, 5.9, 23.69], [6.15, 5.9, 23.71], [1.96, 9.02, 23.91], [6.3, 9.0, 23.92], [8.16, 1.19, 24.91], [4.05, 10.34, 24.82], [0.01, 10.12, 24.88], [4.08, 1.99, 24.9], [2.07, 7.3, 25.1], [6.15, 7.32, 25.15], [1.98, 1.54, 25.23], [6.12, 1.46, 25.22], [4.12, 7.32, 25.41], [7.88, 4.28, 25.68], [3.96, 4.04, 26.01], [0.05, 7.75, 25.46], [2.0, 3.05, 26.49], [6.18, 3.03, 26.46], [6.66, 5.97, 26.67], [1.93, 6.22, 26.86], [5.89, 11.72, 26.55], [2.32, 0.02, 26.59], [5.97, 8.67, 26.96], [2.38, 8.89, 26.92], [3.87, 7.33, 27.77], [0.02, 7.22, 27.75], [6.22, 10.37, 27.89], [2.02, 10.51, 27.94], [4.13, 10.32, 28.65], [0.03, 10.34, 28.04], [0.75, 6.1, 40.93], [0.63, 8.66, 40.35], [2.95, 7.49, 39.85], [2.28, 4.51, 39.01], [0.6, 6.5, 38.48], [3.88, 6.42, 37.71], [2.28, 8.46, 37.32], [1.45, 5.47, 36.3], [7.94, 7.43, 36.01], [3.02, 7.39, 35.07], [1.31, 9.35, 34.8], [0.48, 6.37, 33.74], [2.96, 5.45, 33.32], [2.09, 8.21, 32.73], [4.57, 7.38, 32.04], [8.02, 7.29, 31.23], [2.14, 6.05, 30.64], [2.16, 8.57, 30.36], [0.75, 0.2, 40.93], [0.63, 2.76, 40.35], [2.95, 1.59, 39.85], [2.28, 10.42, 39.01], [0.6, 0.6, 38.48], [3.88, 0.52, 37.71], [2.28, 2.55, 37.32], [1.45, 11.37, 36.3], [7.94, 1.53, 36.01], [3.04, 1.49, 35.02], [1.32, 3.43, 34.76], [0.5, 0.5, 33.75], [2.96, 11.33, 33.18], [2.19, 2.45, 32.57], [4.62, 1.48, 32.06], [8.14, 1.53, 31.23], [2.15, 0.25, 30.65], [2.11, 2.85, 30.09], [4.84, 9.05, 40.93], [4.72, 11.61, 40.35], [7.05, 10.44, 39.85], [6.38, 7.46, 39.01], [4.69, 9.45, 38.48], [7.98, 9.37, 37.71], [6.37, 11.41, 37.32], [5.54, 8.42, 36.3], [3.84, 10.38, 36.01], [7.13, 10.36, 35.03], [5.41, 0.46, 34.67], [4.55, 9.32, 33.73], [7.02, 8.41, 33.36], [6.35, 11.29, 32.42], [0.54, 10.29, 32.12], [4.17, 10.46, 30.47], [6.38, 9.17, 30.74], [6.18, 0.44, 30.08], [4.84, 3.15, 40.93], [4.72, 5.71, 40.35], [7.05, 4.54, 39.85], [6.38, 1.56, 39.01], [4.69, 3.55, 38.48], [7.98, 3.47, 37.71], [6.37, 5.51, 37.32], [5.54, 2.52, 36.3], [3.84, 4.48, 36.01], [7.13, 4.46, 35.04], [5.4, 6.39, 34.74], [4.59, 3.44, 33.75], [7.05, 2.52, 33.35], [6.25, 5.39, 32.57], [0.47, 4.4, 32.04], [3.97, 4.38, 31.22], [6.27, 3.21, 30.69], [6.13, 5.73, 30.11]], "relaxed_positions_A": [[0.01, 1.43, 7.07], [4.1, 1.38, 7.13], [2.07, 1.3, 7.69], [6.13, 1.26, 7.67], [8.16, 4.05, 7.83], [4.18, 4.57, 7.89], [1.9, 2.95, 8.7], [6.3, 2.93, 8.65], [5.84, 5.67, 8.85], [2.52, 5.72, 8.87], [6.1, 11.78, 9.05], [2.06, 11.71, 8.96], [6.6, 8.8, 9.15], [1.73, 8.58, 9.38], [0.02, 4.57, 10.05], [3.66, 7.38, 10.02], [8.13, 7.49, 8.53], [4.12, 3.99, 10.27], [6.16, 10.19, 10.43], [1.99, 10.26, 10.45], [6.13, 4.52, 10.52], [2.07, 4.44, 10.49], [4.07, 9.98, 10.61], [8.17, 1.46, 10.77], [4.15, 1.39, 10.81], [8.19, 10.74, 10.88], [6.38, 2.8, 11.71], [1.81, 2.85, 11.77], [2.43, 0.03, 11.92], [5.75, 0.02, 11.94], [2.3, 5.98, 11.81], [5.98, 5.85, 11.98], [1.86, 9.05, 12.22], [6.35, 9.03, 12.18], [0.0, 1.11, 13.11], [4.1, 10.35, 13.12], [0.0, 10.28, 13.16], [4.1, 1.86, 13.25], [2.05, 7.37, 13.35], [6.14, 7.37, 13.35], [2.05, 1.47, 13.45], [6.14, 1.47, 13.45], [4.1, 7.76, 13.55], [0.0, 4.38, 13.64], [4.1, 4.45, 13.68], [0.0, 7.01, 13.7], [1.79, 3.09, 14.69], [6.41, 3.09, 14.69], [5.75, 5.9, 14.87], [2.44, 5.9, 14.87], [5.96, 0.0, 14.87], [2.23, 0.0, 14.87], [6.41, 8.72, 15.05], [1.79, 8.72, 15.05], [0.0, 4.79, 16.05], [4.1, 7.35, 16.06], [0.0, 7.42, 16.1], [4.1, 4.04, 16.19], [6.14, 10.34, 16.29], [2.05, 10.34, 16.29], [6.14, 4.43, 16.39], [2.05, 4.43, 16.39], [4.1, 9.95, 16.49], [0.0, 1.52, 16.58], [4.1, 1.45, 16.62], [0.0, 10.69, 16.64], [6.41, 2.82, 17.63], [1.79, 2.82, 17.63], [2.44, 0.0, 17.81], [5.75, 0.0, 17.81], [2.23, 5.9, 17.81], [5.96, 5.9, 17.81], [1.79, 8.99, 17.99], [6.41, 8.99, 17.99], [0.0, 1.11, 18.99], [4.1, 10.35, 19.0], [0.0, 10.28, 19.04], [4.1, 1.86, 19.13], [2.05, 7.37, 19.23], [6.14, 7.37, 19.23], [2.05, 1.47, 19.33], [6.14, 1.47, 19.33], [4.1, 7.76, 19.43], [0.0, 4.38, 19.52], [4.1, 4.45, 19.56], [0.0, 7.01, 19.58], [1.79, 3.09, 20.57], [6.41, 3.09, 20.57], [5.75, 5.9, 20.75], [2.44, 5.9, 20.75], [5.96, 0.0, 20.75], [2.23, 0.0, 20.75], [6.41, 8.72, 20.93], [1.79, 8.72, 20.93], [0.0, 4.79, 21.93], [4.1, 7.35, 21.94], [0.0, 7.42, 21.98], [4.1, 4.04, 22.07], [6.14, 10.34, 22.17], [2.05, 10.34, 22.17], [6.14, 4.43, 22.27], [2.05, 4.43, 22.27], [4.1, 9.95, 22.37], [8.17, 1.56, 22.47], [4.05, 1.45, 22.5], [0.0, 10.57, 22.54], [6.47, 2.84, 23.51], [1.75, 2.79, 23.45], [2.47, 0.01, 23.68], [5.7, 0.02, 23.65], [2.12, 5.91, 23.69], [6.16, 5.89, 23.74], [1.96, 9.02, 23.93], [6.3, 8.99, 23.92], [8.16, 1.17, 24.89], [4.06, 10.35, 24.82], [0.01, 10.15, 24.88], [4.07, 2.01, 24.91], [2.05, 7.31, 25.09], [6.15, 7.32, 25.15], [1.97, 1.54, 25.21], [6.12, 1.47, 25.21], [4.11, 7.34, 25.43], [7.88, 4.3, 25.69], [3.95, 4.03, 26.07], [0.05, 7.74, 25.47], [1.96, 3.04, 26.49], [6.21, 3.03, 26.46], [6.65, 5.99, 26.72], [1.92, 6.23, 26.87], [5.88, 11.72, 26.53], [2.31, 0.01, 26.56], [6.0, 8.72, 26.97], [2.33, 8.89, 26.95], [3.85, 7.3, 27.74], [0.02, 7.25, 27.76], [6.22, 10.4, 27.89], [2.02, 10.53, 27.94], [4.11, 10.36, 28.68], [0.03, 10.39, 28.14], [0.72, 6.07, 40.94], [0.6, 8.63, 40.36], [2.93, 7.46, 39.86], [2.25, 4.49, 39.02], [0.57, 6.47, 38.49], [3.86, 6.39, 37.72], [2.25, 8.43, 37.33], [1.42, 5.44, 36.31], [7.91, 7.4, 36.02], [3.03, 7.38, 35.06], [1.3, 9.33, 34.79], [0.52, 6.36, 33.75], [2.96, 5.44, 33.3], [2.12, 8.22, 32.74], [4.57, 7.38, 32.07], [8.01, 7.25, 31.18], [2.08, 5.92, 30.56], [2.29, 8.47, 30.4], [0.72, 0.17, 40.94], [0.6, 2.73, 40.36], [2.93, 1.56, 39.86], [2.25, 10.39, 39.02], [0.57, 0.57, 38.49], [3.86, 0.49, 37.72], [2.25, 2.53, 37.33], [1.42, 11.35, 36.31], [7.91, 1.5, 36.02], [3.06, 1.47, 35.0], [1.31, 3.39, 34.75], [0.51, 0.46, 33.75], [2.96, 11.29, 33.21], [2.21, 2.45, 32.53], [4.58, 1.44, 32.09], [8.14, 1.52, 31.25], [2.18, 0.29, 30.72], [2.08, 2.89, 30.03], [4.82, 9.03, 40.94], [4.7, 11.58, 40.36], [7.02, 10.41, 39.86], [6.35, 7.44, 39.02], [4.67, 9.42, 38.49], [7.95, 9.34, 37.72], [6.35, 11.38, 37.33], [5.52, 8.39, 36.31], [3.82, 10.35, 36.02], [7.13, 10.33, 35.03], [5.43, 0.43, 34.62], [4.6, 9.32, 33.76], [7.05, 8.4, 33.31], [6.39, 11.29, 32.21], [0.56, 10.25, 32.1], [4.15, 10.45, 30.5], [6.37, 9.14, 30.72], [6.06, 0.73, 29.98], [4.82, 3.12, 40.94], [4.7, 5.68, 40.36], [7.02, 4.51, 39.86], [6.35, 1.53, 39.02], [4.67, 3.52, 38.49], [7.95, 3.44, 37.72], [6.35, 5.48, 37.33], [5.52, 2.49, 36.31], [3.82, 4.45, 36.02], [7.13, 4.44, 35.05], [5.39, 6.36, 34.72], [4.63, 3.45, 33.75], [7.03, 2.47, 33.38], [6.32, 5.42, 32.53], [0.46, 4.36, 32.11], [3.97, 4.36, 31.19], [6.28, 3.22, 30.7], [6.02, 5.78, 30.07]], "largest_force_eV_per_A": 0.065}, "notes_on_the_results": {"warnings": ["PbZrO₃'s bare levels, and so the dipole, are those of its partly filled plane, and may be far from a real surface's. So may the line-up, where the crystals hardly bond.", "The joined cell has rearranged, moving an atom of Ge in TiGe₂ by 1.4 Å, and another search could end elsewhere."]}, "run_times": ["structure search with the learned potential PET-MAD and D3 (212 atoms): 523 s on 16 vCPUs (Intel Xeon).", "r²SCAN+rVV10 potentials and edges of a bulk crystal in our DFT code (40 atoms): 16 s on 16 vCPUs (Intel Xeon).", "HSE06 band edges of a bulk crystal in our DFT code (40 atoms): 50 s on 60 vCPUs (AMD EPYC).", "r²SCAN+rVV10 relaxation of a slab in our DFT code, 5 runs (72 to 212 atoms): 106 to 1,458 s each on 16 vCPUs (Intel Xeon).", "r²SCAN+rVV10 single point of a slab in our DFT code, 2 runs (212 atoms): 302 to 513 s each on 60 vCPUs (AMD EPYC, Intel Xeon).", "r²SCAN+rVV10 single point of a slab in our DFT code, 3 runs (72 to 140 atoms): 115 to 425 s each on 16 vCPUs (Intel Xeon)."]}